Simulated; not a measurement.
{"formula": "BiSb2", "space_group": "Cm", "property": "orbital make-up of the electronic states", "method": {"name": "r²SCAN+rVV10, with Löwdin's projections of the states", "program": "our DFT code", "known_error": "In our tests on 61 crystals, our DFT code and VASP agreed within 0.05 eV on a centre and 1 point on a share nine times in ten, but another choice of orbitals often changes a share by 10 to 60% of itself, and typically moves a centre by 0.1 eV, or by 0.3 for an early metal's d and 0.7 for a metal's p."}, "notes": ["Our DFT code projects the states on free atoms' orbitals, made orthogonal by Löwdin's method, and our own script averages over energy, so counts and shares are approximate.", "A shell's centre is the mean energy of the middle 80% of its filled states, over all its element's atoms, and its marks are the means around their 10% and 90% points. Its count includes its share of the bonds, so a formally empty shell has one too.", "Energies are from the Fermi level, and states are counted down to −17 eV. A shell may have gaps between its marks, so its centre is a mean and needn't be a level. Weight in a distant band can pull a mark far out, and the centre too.", "Densities of states are of both spins, and are converged to about 5%, except beside narrow peaks and in dips. Those at the Fermi level are averaged over about 0.1 eV, so beside a steep edge they take in its tail.", "The rest of the states lies in shells that aren't named, such as most elements' outer s, or in no orbital, as between the atoms.", "These states are calculated without spin–orbit coupling, which would split Bi 6p and Sb 5p."], "caution": "The crystal's structure or ground state is in some doubt; see the notes after the results.", "structure": {"cell": {"a": 8.156, "b": 4.403, "c": 10.844, "beta": 92.53}, "sites": [["Bi", "2a", 0, 0, 0], ["Bi", "2a", 0.3347, 0, 0.6608], ["Sb", "2a", 0.045, 0, 0.4813], ["Sb", "2a", 0.3762, 0, 0.1594], ["Sb", "2a", 0.6606, 0, 0.3296], ["Sb", "2a", 0.7119, 0, 0.82]], "relaxed_in": "r²SCAN+rVV10", "starting_structure": "a guess, made by putting other elements into another crystal's structure, and relaxing or resizing it with learned potentials"}, "values": {"filled_shells": {"Bi 6s": {"electrons_per_atom": 1.9, "centre_eV": -11.18, "lower_mark_eV": -12.7, "upper_mark_eV": -5.8}, "Bi 6p": {"electrons_per_atom": 3.0, "centre_eV": -3.26, "lower_mark_eV": -8.0, "upper_mark_eV": -1.2}, "Sb 5s": {"electrons_per_atom": 1.8, "centre_eV": -9.31, "lower_mark_eV": -12.0, "upper_mark_eV": -4.4}, "Sb 5p": {"electrons_per_atom": 3.2, "centre_eV": -3.07, "lower_mark_eV": -7.7, "upper_mark_eV": -1.1}}, "states_at_the_fermi_level_per_eV_per_atom": 0.046, "mean_states_per_eV_per_atom_in_ranges_from_the_fermi_level": {"−1.5 to 0 eV": 0.39, "−0.3 to 0 eV": 0.088, "0 to 0.3 eV": 0.045, "0 to 1.5 eV": 0.52}, "shares_at_the_fermi_level_percent": {"Sb 5p": 61, "Bi 6p": 19, "Sb 5s": 11, "Bi 6s": 6, "the rest": 3}, "states_at_the_fermi_level_per_eV_per_atom_of_its_element": {"Bi 6s": 0.008, "Bi 6p": 0.027, "Sb 5s": 0.008, "Sb 5p": 0.042}}, "ground_state": {"method": "r²SCAN+rVV10", "program": "our DFT code", "energy_above_hull_meV_per_atom": 8, "magnetic_order": "none"}, "notes_on_the_results": {"notes": ["Within 1.5 eV of the Fermi level the density of states, per eV and atom and averaged over about 0.1 eV, is highest (0.80) at +0.95 eV. Within 1.5 eV of the Fermi level it is lowest (0.015) at +0.05 eV.", "The remaining notes are on the crystal's structure and ground state.", "The ground state's bands, in r²SCAN+rVV10, touch or overlap only slightly, and that functional can close a real gap."]}, "run_times": {"this_property": ["Our DFT code, r²SCAN+rVV10 single point with density of states (6 atoms, 324 k-points, 1,734-point k-mesh for the density of states): 51 s on 16 vCPUs (AMD EPYC)."]}}